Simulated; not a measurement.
{"property": "energy of slip along a plane", "host": "InP", "host_structure": "wurtzite", "slip": "slip by 1/3[-1 -1 2 3] on (1 1 -2 2)", "series": ["The slip by 1/3[-1 -1 2 3] on (1 1 -2 2) in wurtzite crystals", "Slip in wurtzite InP"], "definition": "It's the generalised stacking-fault energy: the excess over the perfect crystal, for each unit of area, as the crystal above a plane slips on that below. Its highest value is the unstable fault energy, and isn't a dislocation's Peierls barrier. On the straight path the atoms and the cell relax only along the normal. On the free path they also relax sideways, at right angles to the vector. No atom relaxes along the vector, and the plane keeps its smallest cell, so a lower route may exist. Where the plane has unlike gaps between its layers of atoms, the curve is for one of them, which the structure shows.", "method": "r²SCAN, with plane waves and PAW, in a leaning periodic cell of 48 atoms with no vacuum, and one slip plane in its 21 Å. The learned potential PET-MAD mapped 187 shifts, up to 2.8 Å to either side of the straight path. Its lowest route gave the free path's starts. The plane waves faded out smoothly about a cutoff of 360 eV, with Gaussian smearing of 0.05 eV, and energies are taken to zero width. It was relaxed on 4×4×1 k-points, and its energy is on 7×6×1. The DFT code's search for lower electronic states ran on each final structure, and included magnetic ones. HSE06, PBEsol and LDA repeated the highest points as single points on r²SCAN's structures, at 300, 300 and 300 eV. The structures were scaled by 0.995 for PBEsol and 0.986 for LDA, which brings the pure host to that functional's own volume. HSE06 took the coarser mesh, and its energies add r²SCAN's change from that to the finer one. There is no spin–orbit coupling, and no vibration or temperature. Neighbours are listed out to 3.12 Å, or to 1.22 times the nearest one's distance if that is more.", "known_errors": "The energy of slip hasn't been checked against measurements. Cells half as long again moved six curves' tops by 0.3% on average. A search on a wider grid, with about four times the points, found no lower unbroken path for any of 20 curves drawn at random.", "geometry_r2SCAN": {"vector_in_the_printed_cells_ang": [0.0, 8.015, 0.0], "its_length_ang": 8.015, "gap_between_the_atomic_planes_ang": 1.333}, "straight_path": {"highest_energy_mJ_per_m2": {"r2SCAN": 1602, "HSE06": 1617, "PBEsol": 1546, "LDA": 1635}, "agreement": "The methods agree on the sign. They span 89, or 6% of their mean size.", "its_share_of_the_vector": 0.75, "steepest_slope_r2SCAN_GPa": 13.94, "curve_r2SCAN": {"share_of_the_vector": [0.062, 0.125, 0.188, 0.25, 0.312, 0.375, 0.438, 0.5, 0.562, 0.625, 0.688, 0.75, 0.812, 0.875, 0.938], "energy_mJ_per_m2": [354, 793, 1090, 1238, 1150, 861, 554, 704, 1049, 1301, 1500, 1602, 1499, 1098, 440], "restoring_stress_GPa": [10.06, 7.24, 4.64, 0.86, -4.2, -6.89, -3.12, 7.23, 5.87, 4.43, 3.32, 0.35, -4.8, -11.11, -13.86], "expansion_along_the_normal_ang": [0.14, 0.32, 0.43, 0.47, 0.41, 0.28, 0.17, 0.26, 0.46, 0.59, 0.68, 0.73, 0.64, 0.4, 0.14], "gap_on_the_mesh_eV": [1.55, 1.01, 0.54, 0.27, 0.22, 0.62, 1.4, 1.44, 1.01, 0.78, 0.55, 0.31, 0.28, 0.67, 1.48], "shortest_distance_across_the_plane_ang": ["In–P 2.38", "In–P 2.36", "In–P 2.36", "In–P 2.37", "In–P 2.38", "In–P 2.41", "In–P 2.53", "In–P 2.45", "In–P 2.39", "In–P 2.38", "In–P 2.37", "In–P 2.38", "In–P 2.37", "In–P 2.35", "In–P 2.36"]}, "at_the_highest_point_r2SCAN": {"on_the_coarser_mesh_mJ_per_m2": 1601, "nearest_inequivalent_atoms": [{"element": "In", "height_ang": -2.67, "neighbours_ang": "2 P at 2.591, 1 P at 2.599, 1 P at 2.610", "bader_charge_e": 0.95}, {"element": "P", "height_ang": -1.27, "neighbours_ang": "1 In at 2.518, 1 In at 2.591, 1 In at 2.599", "bader_charge_e": -1.0}, {"element": "In", "height_ang": -1.18, "neighbours_ang": "1 P at 2.376, 1 P at 2.454, 1 P at 2.518", "bader_charge_e": 0.87}, {"element": "P", "height_ang": 1.18, "neighbours_ang": "1 In at 2.376, 1 In at 2.473, 1 In at 2.529", "bader_charge_e": -0.93}, {"element": "In", "height_ang": 1.44, "neighbours_ang": "1 P at 2.529, 1 P at 2.560, 1 P at 2.568", "bader_charge_e": 1.0}, {"element": "P", "height_ang": 2.78, "neighbours_ang": "1 In at 2.560, 1 In at 2.568, 1 In at 2.573, 1 In at 2.579", "bader_charge_e": -0.94}], "cell_ang": [[7.221, 0.0, 0.0], [0.0, 8.015, 0.0], [0.0, 1.016, 22.093]], "atoms_ang": ["P 4.814 2.197 0.770", "P 6.017 6.204 0.770", "In 1.203 6.938 1.227", "In 2.407 2.931 1.227", "P 1.203 1.113 2.571", "P 2.407 5.120 2.571", "In 4.814 5.854 2.983", "In 6.017 1.846 2.983", "P 4.814 8.043 4.311", "P 6.017 4.036 4.311", "In 1.203 4.770 4.815", "In 2.407 0.762 4.815", "P 1.203 6.959 6.164", "P 2.407 2.952 6.164", "In 4.814 3.685 6.504", "In 6.017 7.693 6.504", "P 4.814 5.875 7.833", "P 6.017 1.868 7.833", "In 1.203 2.601 8.452", "In 2.407 6.609 8.452", "P 1.203 4.791 9.852", "P 2.407 0.783 9.852", "In 4.814 1.517 9.943", "In 6.017 5.525 9.943", "P 4.814 1.703 12.311", "P 6.017 5.710 12.311", "In 1.203 6.444 12.565", "In 2.407 2.437 12.565", "P 1.203 8.634 13.906", "P 2.407 4.626 13.906", "In 4.814 5.360 14.443", "In 6.017 1.352 14.443", "P 4.814 7.550 15.776", "P 6.017 3.542 15.776", "In 1.203 4.276 16.160", "In 2.407 8.283 16.160", "P 1.203 6.465 17.508", "P 2.407 2.458 17.508", "In 4.814 3.191 17.987", "In 6.017 7.199 17.987", "P 4.814 5.381 19.317", "P 6.017 1.374 19.317", "In 1.203 2.107 19.743", "In 2.407 6.115 19.743", "P 1.203 4.297 21.086", "P 2.407 8.304 21.086", "In 4.814 1.023 21.532", "In 6.017 5.031 21.532"]}}, "free_path": {"highest_energy_mJ_per_m2": {"r2SCAN": 1501, "HSE06": 1510, "PBEsol": 1455, "LDA": 1547}, "agreement": "The methods agree on the sign. They span 92, or 6% of their mean size.", "its_share_of_the_vector": 0.75, "curve_r2SCAN": {"share_of_the_vector": [0.062, 0.125, 0.188, 0.25, 0.312, 0.375, 0.438, 0.5, 0.562, 0.625, 0.688, 0.75, 0.812, 0.875, 0.938], "energy_mJ_per_m2": [314, 738, 1034, 1199, 1137, 855, 517, 599, 1006, 1247, 1421, 1501, 1409, 1051, 425], "restoring_stress_GPa": [9.32, 7.13, 4.8, 1.36, -3.81, -6.99, -4.77, 8.12, 6.22, 3.97, 2.84, 0.06, -4.04, -10.31, -13.61], "expansion_along_the_normal_ang": [0.1, 0.26, 0.37, 0.43, 0.38, 0.28, 0.2, 0.27, 0.46, 0.58, 0.65, 0.71, 0.63, 0.38, 0.14], "move_to_the_side_ang": [0.0, 0.0, 0.0, 0.0, 0.0, 0.0, 0.0, 0.0, 0.0, 0.0, 0.0, 0.0, 0.01, 0.0, 0.0], "gap_on_the_mesh_eV": [1.64, 1.14, 0.62, 0.32, 0.25, 0.64, 1.4, 1.56, 0.96, 0.7, 0.6, 0.44, 0.4, 0.62, 1.48], "shortest_distance_across_the_plane_ang": ["In–P 2.42", "In–P 2.39", "In–P 2.39", "In–P 2.40", "In–P 2.39", "In–P 2.41", "In–P 2.47", "In–P 2.44", "In–P 2.40", "In–P 2.39", "In–P 2.39", "In–P 2.41", "In–P 2.40", "In–P 2.36", "In–P 2.36"]}, "at_the_highest_point_r2SCAN": {"on_the_coarser_mesh_mJ_per_m2": 1501, "nearest_inequivalent_atoms": [{"element": "In", "height_ang": -2.59, "neighbours_ang": "1 P at 2.512, 1 P at 2.584, 1 P at 2.596, 1 P at 2.635", "bader_charge_e": 0.95}, {"element": "In", "height_ang": -1.19, "neighbours_ang": "1 P at 2.407, 1 P at 2.494, 1 P at 2.505", "bader_charge_e": 0.88}, {"element": "P", "height_ang": -1.13, "neighbours_ang": "1 In at 2.504, 1 In at 2.512, 1 In at 2.635", "bader_charge_e": -0.96}, {"element": "P", "height_ang": 1.19, "neighbours_ang": "1 In at 2.407, 1 In at 2.462, 1 In at 2.503", "bader_charge_e": -0.95}, {"element": "In", "height_ang": 1.64, "neighbours_ang": "1 P at 2.462, 1 P at 2.536, 1 P at 2.573", "bader_charge_e": 0.99}, {"element": "P", "height_ang": 2.89, "neighbours_ang": "1 In at 2.534, 1 In at 2.546, 1 In at 2.567, 1 In at 2.573", "bader_charge_e": -0.94}], "cell_ang": [[7.221, 0.0, 0.0], [0.0, 8.015, 0.0], [-0.002, 1.016, 22.078]], "atoms_ang": ["P 4.815 2.197 0.783", "P 6.014 6.204 0.783", "In 1.200 6.938 1.238", "In 2.409 2.931 1.238", "P 1.211 1.113 2.578", "P 2.397 5.120 2.578", "In 4.805 5.854 3.001", "In 6.023 1.846 3.001", "P 4.810 8.043 4.332", "P 6.019 4.036 4.332", "In 1.203 4.770 4.816", "In 2.405 0.762 4.816", "P 1.236 6.959 6.165", "P 2.372 2.952 6.165", "In 4.785 3.685 6.527", "In 6.044 7.693 6.527", "P 4.792 5.875 7.867", "P 6.037 1.868 7.867", "In 1.235 2.601 8.459", "In 2.373 6.609 8.459", "P 1.427 4.791 9.912", "P 2.181 0.783 9.912", "In 4.576 1.517 9.857", "In 6.254 5.525 9.857", "P 4.911 1.703 12.234", "P 5.913 5.710 12.232", "In 0.997 6.444 12.691", "In 2.605 2.437 12.685", "P 1.281 8.634 13.934", "P 2.324 4.626 13.934", "In 4.716 5.360 14.402", "In 6.110 1.352 14.403", "P 4.852 7.550 15.737", "P 5.973 3.542 15.737", "In 1.152 4.276 16.191", "In 2.453 8.283 16.192", "P 1.218 6.465 17.517", "P 2.387 2.458 17.517", "In 4.798 3.191 17.968", "In 6.028 7.199 17.968", "P 4.820 5.381 19.304", "P 6.006 1.374 19.304", "In 1.191 2.107 19.749", "In 2.414 6.115 19.749", "P 1.208 4.297 21.086", "P 2.397 8.304 21.086", "In 4.805 1.023 21.527", "In 6.021 5.031 21.527"]}}, "perfect_crystal_r2SCAN": {"space_group": "P6_3mc (186)", "unstrained_cell_to_which_the_indices_refer": {"a_ang": 4.169, "b_ang": 4.169, "c_ang": 6.846, "alpha": 90.0, "beta": 90.0, "gamma": 120.0}, "bulk_modulus_at_fixed_shape_and_sites_GPa": 68, "unstrained_gap_eV": 1.1, "atoms": [{"element": "P", "neighbours_ang": "3 In at 2.556, 1 In at 2.564", "bader_charge_e": -0.98}, {"element": "In", "neighbours_ang": "3 P at 2.556, 1 P at 2.564", "bader_charge_e": 0.98}]}, "run_times": ["r²SCAN relaxation of the perfect crystal, in the DFT code (4 atoms): 10 s on 8 vCPUs (AMD EPYC).", "a search of paths of slip on the learned potential PET-MAD (28 atoms): 43 s on 16 vCPUs (AMD EPYC).", "r²SCAN single points of the perfect crystal, in the DFT code (48 atoms): 247 s on 8 vCPUs (Intel Xeon).", "r²SCAN relaxations and single points along a slip, in the DFT code, 30 runs (48 atoms): 87 to 483 s each on 16 vCPUs (AMD EPYC, Intel Xeon).", "HSE06 single points on r²SCAN's structures, in the DFT code (48 atoms): 921 s on 16 vCPUs (Intel Xeon).", "PBEsol search for the perfect crystal's volume, in the DFT code (4 atoms): 5 s on 8 vCPUs (AMD EPYC).", "PBEsol single points on r²SCAN's structures, in the DFT code (48 atoms): 553 s on 16 vCPUs (Intel Xeon).", "LDA search for the perfect crystal's volume, in the DFT code (4 atoms): 5 s on 8 vCPUs (AMD EPYC).", "LDA single points on r²SCAN's structures, in the DFT code (48 atoms): 213 s on 16 vCPUs (Intel Xeon)."]}